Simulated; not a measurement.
{"formula": "La4Pt3Au5", "space_group": "Pm", "property": "Bader charges", "method": {"name": "r²SCAN, with Bader's analysis of the density", "program": "our DFT code", "known_error": "In our tests on over 100 crystals, our DFT code's and VASP's mean charges of an element differed by 0.01 e in the median, and by about 0.3 e at most, in perchlorates, where our DFT code's match a calculation with all the electrons."}, "notes": ["Sites are numbered by element in the order of the structure's list, and are given only where an element's atoms differ by 0.05 e or more.", "A Bader charge is not an oxidation state: in a salt it's usually smaller, and in an alloy it also counts how the atoms share the space.", "Our own script averages the atoms' charges, and gives any maximum of the density on a bond between two like atoms of a non-metal or metalloid to those atoms.", "Electrons between the atoms, as in an electride, count as an atom's unless the density has a maximum there.", "The values leave out spin–orbit coupling."], "values": {"mean_charges_e": {"La": 1.64, "Pt": -1.07, "Au": -0.67}, "charges_of_unlike_sites_e": {"Au1": -0.63, "Au2": -0.61, "Au3": -0.63, "Au4": -0.64, "Au5": -0.83}, "mean_basin_volumes_Å3": {"La": 20.7, "Pt": 24.6, "Au": 23.8}}, "structure": {"cell": {"a": 7.454, "b": 4.183, "c": 8.835, "beta": 89.83}, "sites": [["La", "1a", 0, 0, 0], ["La", "1a", 0.483, 0, 0.8805], ["La", "1b", 0.1122, 0.5, 0.3816], ["La", "1b", 0.6076, 0.5, 0.48], ["Pt", "1a", 0.3244, 0, 0.5604], ["Pt", "1a", 0.8238, 0, 0.3073], ["Pt", "1b", 0.2823, 0.5, 0.0621], ["Au", "1a", 0.4196, 0, 0.2479], ["Au", "1a", 0.9233, 0, 0.6181], ["Au", "1b", 0.1877, 0.5, 0.7503], ["Au", "1b", 0.6848, 0.5, 0.1164], ["Au", "1b", 0.7865, 0.5, 0.8022]], "relaxed_in": "r²SCAN", "starting_structure": "a guess, made by putting other elements into another crystal's structure, and relaxing or resizing it with learned potentials"}, "ground_state": {"method": "r²SCAN", "program": "our DFT code", "energy_above_hull_meV_per_atom": 1, "magnetic_order": "none"}, "run_times": {"this_property": ["Our DFT code, r²SCAN single point with Bader charges (12 atoms, 320 k-points): 22 s on 16 vCPUs (AMD EPYC)."]}}